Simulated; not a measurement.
{"series": "Core-level shifts of the host's atoms around a guest on a site of Ge in SiGe, ordered as zinc blende (the real alloy is random)", "what_changes": "the guest and the charge, and with them at times the shape or the kind of site", "about": "These values are gathered from the members' own records, and the series may have further members that aren't given here. A pair of members is compared in the methods that have both. The methods disagree on it if two put it in opposite orders, each by more than any stated margin, and it's otherwise too close to tell if one is within that margin. Signs are counted likewise. A percentage is null where the mean size is within the margin. Agreement between methods doesn't show that they're right.", "quantities": [{"quantity": "the Si 2p shift of the defect's own Si, or else of the one whose bonds it changes most, or if our count of bonds finds none, of the one within 5.5 Å that has the largest initial-state shift, against its own site in the perfect crystal (or, if it's on none, the mean of the sites), in eV", "methods_and_checks": ["Each is a ΔSCF shift in VASP, with a whole core hole, on r²SCAN's structure in a cell of 216 sites, and is positive for a higher binding energy. A small v is a vacancy. This method missed its lab check: r²SCAN's shifts of hosts' atoms were a mean 56% off those measured for the same bonds at surfaces, at interfaces and in films, mostly too large at charged defects and too small at neutral ones, and its shifts of guests were 89% off. That of Si–H in silicon had the wrong sign, and no metal's line was checked. In our tests on a few gas molecules, the frozen core of this PAW file for Si made Si 2p shifts about 10% larger than all-electron ΔSCF's in PySCF with bonds to F or Cl, and about 20% with bonds to O. With one k-point, atoms that should be alike beside a deep defect in silicon can differ in their places and shifts, and the most shifted of them is the one given. This host's narrow gap probably gives it the same error."], "members": [{"member": "B_Ge(-1)", "note": "The Si is on or near a site of its own, 2.1 Å from the nearest part of the defect, and has 1 B at 2.09 Å and 3 Ge at 2.44 Å.", "r²SCAN": -0.26, "HSE06": -0.26, "PBEsol": -0.24}, {"member": "P_Ge(+1)", "note": "The Si is on or near a site of its own, 2.4 Å from the nearest part of the defect, and has 1 P at 2.36 Å and 3 Ge at 2.42 Å. With the hole the far atoms feel only part of the charge that they do of a hole in the perfect crystal (62% in PBEsol). So some charge may have fallen towards that hole, or another final state may lie close by, and this shift is less sure.", "r²SCAN": 0.79, "HSE06": 0.81, "PBEsol": 0.72}, {"member": "Sn_Ge(0)", "note": "The Si is on or near a site of its own, 2.5 Å from the nearest part of the defect, and has 3 Ge at 2.39 Å and 1 Sn at 2.54 Å. In the search for starts, the same atoms had a lower state as another defect, so this one is metastable.", "r²SCAN": -0.17, "HSE06": -0.17, "PBEsol": -0.15}], "agreement": {"margin": 0.1, "all methods": {"on_each_member's_sign": {"agree": 3, "disagree": 0}, "on_each_pair's_order": {"agree": 2, "disagree": 0, "too_close_to_tell": 1}}, "HSE06 against r²SCAN": {"on_each_member's_sign": {"agree": 3, "disagree": 0}, "on_each_pair's_order": {"agree": 2, "disagree": 0, "too_close_to_tell": 1}, "mean_difference": 0.00667, "mean_absolute_difference_as_percent_of_the_mean_size": 1.6, "mean_absolute_difference_in_changes_between_members_as_percent_of_their_mean_size": 1.9}, "PBEsol against r²SCAN": {"on_each_member's_sign": {"agree": 3, "disagree": 0}, "on_each_pair's_order": {"agree": 2, "disagree": 0, "too_close_to_tell": 1}, "mean_difference": -0.01, "mean_absolute_difference_as_percent_of_the_mean_size": 9.0, "mean_absolute_difference_in_changes_between_members_as_percent_of_their_mean_size": 8.6}}}, {"quantity": "the Ge 2p shift of the defect's own Ge, or else of the one whose bonds it changes most, or if our count of bonds finds none, of the one within 5.5 Å that has the largest initial-state shift, against its own site in the perfect crystal (or, if it's on none, the mean of the sites), in eV", "methods_and_checks": ["Each is a ΔSCF shift in VASP, with a whole core hole, on r²SCAN's structure in a cell of 216 sites, and is positive for a higher binding energy. A small v is a vacancy. This method missed its lab check: r²SCAN's shifts of hosts' atoms were a mean 56% off those measured for the same bonds at surfaces, at interfaces and in films, mostly too large at charged defects and too small at neutral ones, and its shifts of guests were 89% off. That of Si–H in silicon had the wrong sign, and no metal's line was checked. With one k-point, atoms that should be alike beside a deep defect in silicon can differ in their places and shifts, and the most shifted of them is the one given. This host's narrow gap probably gives it the same error."], "members": [{"member": "B_Ge(-1)", "note": "The Ge is on or near a site of its own, 3.8 Å from the nearest part of the defect, and has 4 Si at 2.40 to 2.44 Å. It was chosen for its initial-state shift.", "r²SCAN": -0.3, "HSE06": -0.3, "PBEsol": -0.28}, {"member": "P_Ge(+1)", "note": "The Ge is on or near a site of its own, 3.9 Å from the nearest part of the defect, and has 4 Si at 2.40 to 2.42 Å. It was chosen for its initial-state shift.", "r²SCAN": 0.3, "HSE06": 0.31, "PBEsol": 0.29}, {"member": "Sn_Ge(0)", "note": "The Ge is on or near a site of its own, 4.0 Å from the nearest part of the defect, and has 4 Si at 2.39 to 2.40 Å. It was chosen for its initial-state shift. In the search for starts, the same atoms had a lower state as another defect, so this one is metastable.", "r²SCAN": 0.0, "HSE06": 0.0, "PBEsol": 0.0}], "agreement": {"margin": 0.1, "all methods": {"on_each_member's_sign": {"agree": 2, "disagree": 0, "too_close_to_tell": 1}, "on_each_pair's_order": {"agree": 3, "disagree": 0}}, "HSE06 against r²SCAN": {"on_each_member's_sign": {"agree": 2, "disagree": 0, "too_close_to_tell": 1}, "on_each_pair's_order": {"agree": 3, "disagree": 0}, "mean_difference": 0.00333, "mean_absolute_difference_as_percent_of_the_mean_size": 1.7, "mean_absolute_difference_in_changes_between_members_as_percent_of_their_mean_size": 1.7}, "PBEsol against r²SCAN": {"on_each_member's_sign": {"agree": 2, "disagree": 0, "too_close_to_tell": 1}, "on_each_pair's_order": {"agree": 3, "disagree": 0}, "mean_difference": 0.00333, "mean_absolute_difference_as_percent_of_the_mean_size": 5.0, "mean_absolute_difference_in_changes_between_members_as_percent_of_their_mean_size": 5.0}}}]}